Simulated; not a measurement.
{"formula": "Ti5PtSb3", "space_group": "P6_3/mcm", "property": "plasma frequency and Fermi velocity", "method": {"name": "r²SCAN", "program": "The DFT code and BoltzTraP2 26.3.1", "known_error": "In our tests on 28 metals, its plasma frequencies missed the measured ones by 13% in the median and were mostly too high, most of all in the magnets Fe and FeSn, at 1.7 and 2.6 times the measured."}, "notes": ["BoltzTraP2 interpolated the bands from 390 irreducible k-points. The sums over the Fermi surface are at 300 K, without spin–orbit coupling. The plasma frequency is Drude's, unscreened. All electrons are taken to have one mean free path λ, which isn't calculated. Correlations that make electrons heavier are left out."], "values": {"plasma_frequency_eV": 2.42, "rms_fermi_velocity_1e5_m_per_s": 2.67, "resistivity_times_mean_free_path_1e-16_ohm_m2": 23.8, "lowest_plasma_frequency_eV": 2.1, "highest_plasma_frequency_eV": 2.95, "resistivity_times_mean_free_path_along_best_axis_1e-16_ohm_m2": 16.0, "resistivity_times_mean_free_path_along_worst_axis_1e-16_ohm_m2": 31.5}, "structure": {"cell": {"a": 8.271, "c": 5.497}, "sites": [["Ti", "4d", "1/3", "2/3", 0], ["Ti", "6g", 0.2725, 0, 0.25], ["Pt", "2b", 0, 0, 0], ["Sb", "6g", 0.6145, 0, 0.25]], "relaxed_in": "r²SCAN", "starting_structure": "a guess, made by putting other elements into a known structure and scaling its cell"}, "ground_state": {"method": "r²SCAN", "program": "dft", "energy_above_hull_meV_per_atom": 12, "magnetic_order": "none"}, "notes_on_the_results": {"notes": ["The plasma frequency is 2.10 eV in the ab plane and 2.95 along c, with a root mean square of 2.42. On their own k-mesh, these sums have 0.57 states per eV and atom at the Fermi level.", "The resistivity times λ is 31.5 × 10⁻¹⁶ Ω m² in the ab plane and 16.0 along c, with a harmonic mean of 23.8."]}, "run_times": {"this_property": ["r²SCAN single point with band energies, 7 runs (18 atoms, 175 k-points): from 17 s (bands at 35 k-points) to 64 s (bands at 320 k-points) on 16 vCPUs, summing to 4.3 min.", "BoltzTraP2, band interpolation and Boltzmann transport, 4 runs (18 atoms, 10 bands): from 4 s (35 irreducible k-points) to 7 s (390 irreducible k-points) on 4 vCPUs (AMD EPYC), summing to 20 s.", "Together these used 70 vCPU-minutes."]}}